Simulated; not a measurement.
{"property": "ideal tensile strength", "host": "Ti2AlN", "host_structure": "MAX-phase", "load": "tension along [1 0 -1 0]", "series": ["Ideal strengths of MAX-phase Ti2AlN", "The ideal strength of MAX-phase crystals in tension along [1 0 -1 0]"], "definition": "The crystal is stretched along [1 0 -1 0], which is z, with its atoms and the other five stresses relaxed. The x axis is along [-1 2 -1 0]. The ideal strength is the first peak of the true stress against the engineering strain, along a path that keeps the cell's periodicity and the symmetry that the load leaves. It is an upper bound for a crystal with no defects, and real ones usually fail far below it.", "method": "r²SCAN, PBEsol and RPBE each relaxed the crystal and followed its own path, in VASP 6.6.1 (a patched build), in a cell of 8 atoms with 1,024 k-points and Methfessel–Paxton smearing of 0.2 eV. All values are from plane waves to 600 eV and the PAW datasets Ti_sv_GW, Al and N_GW_new. Stresses were corrected for the basis's Pulay stress. An optimiser of ours relaxed whatever the load's symmetry leaves free, until what was left should change the stress by about 1% or 0.02 GPa, though a point, even the peak, can be some 6% high where the crystal is about to give way. The highest point was then nudged, within that symmetry, and relaxed again more tightly. A fall of under 2% or 0.12 GPa isn't counted as a peak. The peak is the highest calculated point, so its strain can be off by half a step, and its stress can be about 2% low. The runs had no spin, and at the highest stress a start from parallel moments found no lower state. r²SCAN's path was tested near its highest stress, and further back if it was unstable there. The test took the phonons by finite displacements (Phonopy), at the 4 wavevectors of a supercell of 32 atoms with 128 k-points, and long waves in every direction from the elastic constants under that stress. It misses instabilities at other wavevectors, and any that has healed by that strain. Wavevectors are in the conventional cell's reciprocal vectors. There is no spin–orbit coupling, zero-point motion or temperature.", "known_errors": "On the cases calculated so far, the main method missed its check against published measurements, most of them taken from abstracts or at second hand: the limit in tension should be at least the strength of the best whiskers, nanowires and sheets, and was 2.4 times that at the median of 31 axes. But it was over 10% below in 5, mostly fcc metals along [1 1 0], whose measurements are themselves doubtful. Over all, the order was right in 84% of the pairs whose measurements differ by over 30%. In a sample of cases, a finer k-mesh with less smearing moved most peaks by under 1%, but several metals' by up to 7%. Where a curve pauses, the mesh can also decide whether that pause counts as the first peak, and so change the value severalfold. Single points in a second code, our DFT code, on the same structures gave most peak stresses within 2%, and all over 1 GPa within 6%. A metal's first slope is less certain than its peak. ", "peak_stress_GPa": {"r2SCAN": 25.8, "PBEsol": 26.2, "RPBE": 22.0}, "agreement": "The methods span 4.2 GPa, or 17% of their mean size.", "strain_at_the_peak_percent": {"r2SCAN": 22.5, "PBEsol": 22.5, "RPBE": 25.0}, "how_the_path_ends": {"r2SCAN, PBEsol and RPBE": "The stress passes through a smooth peak."}, "earlier_instability": "In r²SCAN no tested phonon or long wave is clearly unstable at a strain of 17.5%, where the stress is 98% of its highest.", "peak_stress_over_modulus_under_this_load_r2SCAN": 0.085, "unstrained_crystal": {"space_group": "P6_3/mmc (194)", "conventional_cell_to_which_the_indices_refer": {"r2SCAN": {"a_ang": 2.976, "c_ang": 13.617, "gamma": 120.0}, "PBEsol": {"a_ang": 2.964, "c_ang": 13.541, "gamma": 120.0}, "RPBE": {"a_ang": 3.012, "c_ang": 13.735, "gamma": 120.0}}, "modulus_under_this_load_from_the_elastic_constants_r2SCAN_GPa": 304, "the_same_from_a_parabola_through_the_path's_first_three_points_r2SCAN_GPa": 303, "structure_r2SCAN": {"cell_ang": [[-1.488, 0.0, 2.577], [2.976, 0.0, 0.0], [0.0, 13.617, 0.0]], "atoms_ang": ["Ti 1.488 7.974 0.859", "Ti 0.000 1.165 1.718", "Ti 0.000 5.643 1.718", "Ti 1.488 12.452 0.859", "Al 1.488 3.404 0.859", "Al 0.000 10.213 1.718", "N 0.000 0.000 0.000", "N 0.000 6.808 0.000"]}}, "path_r2SCAN": {"columns": ["strain_percent", "stress_GPa", "energy_meV_per_atom", "volume_change_percent", "strain_along_x_percent", "strain_along_y_percent", "the_Ti–N_bond_that_stretches_most_ang"], "rows": ["0.0 | 0.0 | 0.0 | 0.0 | 0.0 | 0.0 | 2.076", "1.0 | 2.96 | 1.2 | 0.6 | -0.1 | -0.3 | 2.087", "2.5 | 7.1 | 7.4 | 1.5 | -0.3 | -0.6 | 2.104", "5.0 | 13.0 | 27.9 | 3.0 | -0.6 | -1.3 | 2.136", "7.5 | 17.5 | 58.5 | 4.5 | -0.9 | -1.9 | 2.174", "10.0 | 20.7 | 96.3 | 5.9 | -1.1 | -2.6 | 2.213", "12.5 | 22.9 | 139.0 | 7.4 | -1.3 | -3.3 | 2.257", "15.0 | 24.3 | 184.9 | 8.9 | -1.5 | -3.9 | 2.31", "17.5 | 25.2 | 232.6 | 10.3 | -1.8 | -4.4 | 2.368", "20.0 | 25.6 | 281.3 | 11.7 | -2.0 | -5.0 | 2.428", "22.5 | 25.8 | 330.0 | 13.1 | -2.3 | -5.5 | 2.486", "25.0 | 25.8 | 378.5 | 14.6 | -2.5 | -6.0 | 2.546", "27.5 | 25.4 | 426.1 | 15.9 | -2.7 | -6.6 | 2.609", "30.0 | 24.9 | 472.8 | 17.1 | -2.8 | -7.3 | 2.671"]}, "tests_of_stability_r2SCAN": {"columns": ["strain_percent", "lowest_phonon", "stiffness_of_the_softest_long_wave_GPa"], "rows": ["17.5 | 2.11 THz at q = (0.5, 0, 0) | 18.0"]}, "path_PBEsol_strain_percent_and_stress_GPa": "0.0 0.01; 1.0 2.88; 2.5 6.85; 5.0 12.4; 7.5 16.7; 10.0 20.1; 12.5 22.7; 15.0 24.3; 17.5 25.4; 20.0 26.1; 22.5 26.2; 25.0 26.2; 27.5 26.2; 30.0 25.6", "path_RPBE_strain_percent_and_stress_GPa": "0.0 0.01; 1.0 2.61; 2.5 6.21; 5.0 11.2; 7.5 15.0; 10.0 17.7; 12.5 19.6; 15.0 20.8; 17.5 21.5; 20.0 22.0; 22.5 22.0; 25.0 22.0; 27.5 21.9; 30.0 21.6; 32.5 21.1", "at_the_highest_stress_r2SCAN": {"space_group": "Cmcm (63)", "stresses_xx_yy_zz_yz_xz_xy_GPa_tension_positive": [-0.01, 0.01, 25.8, 0.0, 0.0, 0.0], "bonds_in_the_cell_with_their_lengths_unstrained_and_here_ang": ["4 Ti–N: 2.08 to 2.49", "4 Al–Al: 2.98 to 3.48", "8 Ti–Al: 2.82 to 2.88", "4 Ti–Al: 2.82 to 2.87", "2 Al–Al: 2.98 to 2.91", "8 Ti–N: 2.08 to 2.02"], "structure": {"cell_ang": [[-1.454, 0.0, 3.157], [2.908, 0.0, 0.0], [0.0, 12.87, 0.0]], "atoms_ang": ["Ti 1.454 7.504 0.913", "Ti 0.000 1.069 2.245", "Ti 0.000 5.366 2.245", "Ti 1.454 11.802 0.913", "Al 1.454 3.218 0.996", "Al 0.000 9.653 2.161", "N 0.000 0.000 0.000", "N 0.000 6.435 0.000"]}}, "run_times": ["r²SCAN relaxation of the crystal, in VASP (8 atoms): 540 s on 32 vCPUs (AMD EPYC).", "r²SCAN relaxations along the path, in VASP, 3 runs (8 atoms): 807 to 1,362 s each on 32 vCPUs (AMD EPYC, Intel Xeon).", "r²SCAN single point at the peak, and a trial of moments, in VASP (8 atoms): 543 s on 32 vCPUs (AMD EPYC).", "r²SCAN phonons and stiffness of the unstrained crystal, in VASP (32 atoms): 13,838 s on 32 vCPUs (AMD EPYC).", "r²SCAN phonons and stiffness of the strained crystal, in VASP (32 atoms): 13,603 s on 32 vCPUs (AMD EPYC).", "PBEsol relaxation of the crystal, in VASP (8 atoms): 141 s on 32 vCPUs (AMD EPYC).", "PBEsol relaxations along the path, in VASP (8 atoms): 1,387 s on 32 vCPUs (AMD EPYC).", "RPBE relaxation of the crystal, in VASP (8 atoms): 120 s on 32 vCPUs (AMD EPYC).", "RPBE relaxations along the path, in VASP, 2 runs (8 atoms): 426 to 1,339 s each on 32 vCPUs (AMD EPYC, Intel Xeon)."]}